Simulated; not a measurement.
{"formula": "Ba4TeAt4", "space_group": "C2/m", "property": "Bader charges", "method": {"name": "r²SCAN+rVV10, with Bader's analysis of the density", "program": "our DFT code", "known_error": "In our tests on over 100 crystals, our DFT code's and VASP's mean charges of an element differed by 0.01 e in the median, and by about 0.3 e at most, in perchlorates, where our DFT code's match a calculation with all the electrons."}, "notes": ["Sites are numbered by element in the order of the structure's list, and are given only where an element's atoms differ by 0.05 e or more.", "A Bader charge is not an oxidation state: in a salt it's usually smaller, and in an alloy it also counts how the atoms share the space.", "Our own script averages the atoms' charges, and gives any maximum of the density on a bond between two like atoms of a non-metal or metalloid to those atoms.", "Electrons between the atoms, as in an electride, count as an atom's unless the density has a maximum there.", "The values leave out spin–orbit coupling.", "The remaining notes are on the crystal's structure and ground state.", "Nearly all the compounds of At from which the hull is built are copies of like elements' compounds, so a missing competing phase is likelier than usual.", "Spin–orbit coupling, left out unless a result names it, is strong in At. In our r²SCAN tests it raised four astatides' formation energies by 0.2 eV per At atom, lowered KAtF₄'s by as much, and narrowed the astatides' gaps by up to 0.9 eV."], "values": {"mean_charges_e": {"Ba": 1.25, "Te": -1.65, "At": -0.84}, "charges_of_unlike_sites_e": {"Ba1": 1.29, "Ba2": 1.22, "At1": -0.88, "At2": -0.8}, "mean_basin_volumes_Å3": {"Ba": 31.6, "Te": 55.1, "At": 59.3}}, "structure": {"cell": {"a": 16.052, "b": 4.975, "c": 12.116, "beta": 119.52}, "sites": [["Ba", "4i", 0.1895, 0, 0.2946], ["Ba", "4i", 0.3976, 0, 0.084], ["Te", "2a", 0, 0, 0], ["At", "4i", 0.1837, 0, 0.7742], ["At", "4i", 0.4093, 0, 0.5921]], "relaxed_in": "r²SCAN+rVV10", "starting_structure": "a guess, made by putting other elements into another crystal's structure, with its cell estimated from like compounds, by learned potentials and a fit to DFT's volumes"}, "ground_state": {"method": "r²SCAN+rVV10", "program": "our DFT code", "energy_above_hull_meV_per_atom": 21, "magnetic_order": "none"}, "run_times": {"this_property": ["Our DFT code, r²SCAN+rVV10 single point with Bader charges (9 atoms, 216 k-points): 35 s on 16 vCPUs (Intel Xeon)."]}}